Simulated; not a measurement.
{"material": "R-3m GeSb₂Te₄(0001) on Immm Rb₂PtS₂(011)", "family": "junctions of semiconductors and insulators", "design": {"substrate": "Rb2PtS2", "film": "GeSb2Te4", "fit": 1}, "method": "One abrupt interface between two stoichiometric slabs in vacuum, at 0 K, with the film strained to the substrate. Indices are on the axes of each space group's standard setting. Each crystal was relaxed beforehand in r²SCAN+rVV10 in VASP. The learned potential PET-MAD ranked its faces and endings, and with D3 chose the arrangement, and but for magnetic metals and some other magnets set the film's thinning and inner displacements and each slab's far face, which DFT holds as they are. r²SCAN+rVV10 in our DFT code (PAW, 480 eV, dipole correction) relaxed up to 6 Å on each side of the interface, and the same atoms of each slab alone, for up to three pairs of endings. The values are those of the pair with the highest work of separation less the cost of its two cuts, which is the potential's less what the bare slabs gain in DFT. Band edges are those of the unstrained bulk crystals in HSE06, plus any spin–orbit shift, lined up by the atoms' potentials in each slab's middle, and followed to the interface along any field there. The spin–orbit shifts of GeSb₂Te₄ are HSE06's own, on that build. They're how far the whole zone's edges move, against the mean potential, when the coupling is turned on. The spin–orbit shifts of Rb₂PtS₂ are from r²SCAN in VASP.", "check_against_measurements": {"summary": "The valence offsets were compared with published measurements on 103 pairs, whatever face was measured, and the conduction offsets on 40, many of them derived from measured gaps. They were 0.91 and 0.93 eV off (root mean square). Half of the valence offsets were within 0.38 eV, but 19 missed by over 1 eV, and the worst by 3.9 eV. Sorted afterwards, those with a face that is said to be made neutral by a partly filled plane, or with a warning of a field, did no better than predicting no change, and those with a gap of over 6 eV were about 1.2 eV off. The work and the dipole are unchecked. About a fifth of the library was added after this comparison: most of its magnets, ordered alloys and semimetals, every crystal of over 24 atoms, and those with Pr, Nd or a noble gas.", "properties": {"valence offset": {"bar": "missed, with a mean error in a change of 0.92 eV, against a bar of 0.35 and 1.76 for predicting no change", "least_change_taken_as_resolved": "0.95 eV"}, "conduction offset": {"bar": "missed, with a mean error in a change of 0.70 eV, against a bar of 0.35 and 1.42 for predicting no change", "least_change_taken_as_resolved": "0.95 eV"}}}, "known_limit": "Our DFT code often warns that a k-mesh, which is shifted off Γ, lacks the crystal's symmetry. For 107 bulk crystals with that warning, the HSE06 gaps were within 0.1 eV of VASP's. Its effect on the slabs is untested.", "warnings": ["GeSb₂Te₄ is a small ordered cell, which stands for a crystal whose mixed atoms are usually disordered. Its gap and band edges may differ from a random one's by a few tenths of an eV.", "Nothing tests how far the two crystals would react in time, or whether this interface could be grown. Other faces, endings or oxygen contents can give very different values."], "caution": "Some of these results are doubtful; see the notes after them.", "substrate": {"formula": "Rb2PtS2", "space_group": "Immm", "lattice_lengths_A": [3.641, 7.262, 9.792], "face": "(011)", "cells_in_the_ending": 1, "outer_planes_before_relaxing": "Rb, S at 0.6 Å, Pt at 1.8 Å", "on_the_relaxed_bare_face": "each element's outermost atom lies at a depth of 0.0 Å for Rb, 0.4 Å for S and 1.7 Å for Pt", "hse06_gap_eV": 2.41, "r2scan_rvv10_gap_without_spin_orbit_coupling_eV": 1.5, "spin_orbit_coupling_included": true, "bare_ionisation_energy_eV": 3.27, "bare_electron_affinity_eV": 0.86}, "film": {"formula": "GeSb2Te4", "space_group": "R-3m", "lattice_lengths_A": [4.26, 4.26, 41.25], "face": "(0001)", "cells_in_the_ending": 1, "outer_planes_before_relaxing": "Te, Sb at 1.7 Å", "on_the_relaxed_bare_face": "each element's outermost atom lies at a depth of 0.0 Å for Te, 1.7 Å for Sb and 5.5 Å for Ge", "note": "The lattice lengths are the unstrained crystal's, and the bare levels the strained film's.", "hse06_gap_eV": 0.12, "r2scan_rvv10_gap_without_spin_orbit_coupling_eV": 0.31, "spin_orbit_coupling_included": true, "bare_ionisation_energy_eV": 4.44, "bare_electron_affinity_eV": 4.32}, "fit": "6 cells of GeSb₂Te₄(0001) on 4 of Rb₂PtS₂(011), with [10-10] along [100], in 88.8 Å² and 164 atoms; the film is strained by −1.3% and −4.6% in the plane and +3.2% along its normal", "values": {"valence_offset_eV": 0.2, "conduction_offset_eV": -2.09, "work_of_separation_J_per_m2": 0.32, "shortest_distance_across_A": 3.56, "interface_dipole_eV": 1.37, "alignment": "straddling (type I), with the lower conduction edge in GeSb₂Te₄ and the higher valence edge in GeSb₂Te₄"}, "standard_errors": {"valence_offset_eV": 0.2, "conduction_offset_eV": 0.2, "interface_dipole_eV": 0.2}, "definitions": {"valence_offset_eV": "The film's valence edge less the substrate's.", "conduction_offset_eV": "The film's conduction edge less the substrate's.", "work_of_separation_J_per_m2": "The energy to part the interface into two relaxed slabs, with the film still strained.", "shortest_distance_across_A": "The shortest distance between an atom of the substrate and one of the film.", "interface_dipole_eV": "How far joining raises the film's levels against the substrate's, from where a common vacuum level puts them.", "standard_errors": "Rough allowances for tied endings, a field in a slab, charge in r²SCAN's bands or a semimetal's gap on the k-mesh. They aren't statistical, and leave out the method's own error."}, "search": ["the learned potential PET-MAD, with D3's dispersion, relaxed 32 placings, and has a work of separation of 0.43 J/m² for this one", "Rb₂PtS₂ ends, before relaxing and in one cell of its face, in Rb, S at 0.6 Å, Pt at 1.8 Å", "GeSb₂Te₄ ends, before relaxing and in one cell of its face, in Te, Sb at 1.7 Å"], "other_endings": [], "bonding": "shortest distance across 3.56 Å (Te–Rb, the film's atom first); contacts within 1.17 times their covalent radii and 0.7 Å of both atoms' shortest: Te–Rb 9.0 per nm² at 3.56–4.16 Å", "structure": {"cell_A": [[-7.283, 0.0, 0.0], [0.0, -12.191, 0.0], [0.0, 0.0, 64.0]], "symbols": "Rb S Pt S Rb Rb S Pt S Rb Rb S Pt S Rb Rb S Pt S Rb Rb S Pt S Rb Rb S Pt S Rb Rb S Pt S Rb Rb S Pt S Rb Rb S Pt S Rb Rb S Pt S Rb Rb S Pt S Rb Rb S Pt S Rb Rb S Pt S Rb Rb S Pt S Rb Rb S Pt S Rb Rb S Pt S Rb Te Sb Te Ge Te Sb Te Te Sb Te Ge Te Sb Te Te Sb Te Ge Te Sb Te Te Sb Te Ge Te Sb Te Te Sb Te Ge Te Sb Te Te Sb Te Ge Te Sb Te Te Sb Te Ge Te Sb Te Te Sb Te Ge Te Sb Te Te Sb Te Ge Te Sb Te Te Sb Te Ge Te Sb Te Te Sb Te Ge Te Sb Te Te Sb Te Ge Te Sb Te", "substrate_atoms": 80, "positions_from_the_learned_potential_A": [[-5.46, -4.43, 7.25], [-3.65, -1.71, 7.75], [-5.47, -0.82, 8.98], [-5.47, -5.97, 10.19], [-3.65, -3.21, 10.81], [-5.46, -0.13, 13.01], [-5.46, -3.47, 13.58], [-3.64, -2.56, 14.81], [-5.46, -1.65, 16.04], [-5.46, -4.98, 16.61], [-3.64, -1.9, 18.85], [-3.64, -5.24, 19.42], [-5.46, -4.33, 20.64], [-3.64, -3.42, 21.87], [-5.46, -0.66, 22.44], [-5.47, -3.67, 24.68], [-3.64, -0.91, 25.22], [-3.66, -6.09, 26.45], [-5.49, -5.22, 27.67], [-3.76, -2.53, 28.21], [-1.82, -4.43, 7.25], [-0.01, -1.71, 7.75], [-1.83, -0.82, 8.98], [-1.83, -5.97, 10.19], [-0.0, -3.21, 10.81], [-1.82, -0.13, 13.01], [-1.82, -3.47, 13.58], [-0.0, -2.56, 14.81], [-1.82, -1.65, 16.04], [-1.82, -4.98, 16.61], [-0.0, -1.9, 18.85], [0.0, -5.24, 19.42], [-1.82, -4.33, 20.64], [0.0, -3.42, 21.87], [-1.82, -0.66, 22.44], [-1.81, -3.66, 24.67], [-7.27, -0.93, 25.23], [-0.02, -6.1, 26.44], [-1.83, -5.18, 27.65], [-0.1, -2.4, 28.44], [-3.64, -10.52, 7.25], [-1.83, -7.81, 7.75], [-3.65, -6.91, 8.98], [-3.65, -12.07, 10.19], [-1.82, -9.31, 10.81], [-3.64, -6.23, 13.01], [-3.64, -9.56, 13.58], [-1.82, -8.65, 14.81], [-3.64, -7.74, 16.04], [-3.64, -11.08, 16.61], [-1.82, -8.0, 18.85], [-1.82, -11.33, 19.42], [-3.64, -10.42, 20.64], [-1.82, -9.51, 21.87], [-3.64, -6.75, 22.44], [-3.63, -9.76, 24.67], [-1.84, -7.02, 25.24], [-1.81, -0.0, 26.44], [-3.62, -11.32, 27.66], [-1.7, -8.49, 28.45], [-0.0, -10.52, 7.25], [-5.47, -7.81, 7.75], [-0.01, -6.91, 8.98], [-0.01, -12.07, 10.19], [-5.47, -9.31, 10.81], [-0.0, -6.23, 13.01], [0.0, -9.56, 13.58], [-5.46, -8.65, 14.81], [0.0, -7.74, 16.04], [0.0, -11.08, 16.61], [-5.46, -8.0, 18.85], [-5.46, -11.33, 19.42], [-0.0, -10.42, 20.64], [-5.46, -9.51, 21.87], [-0.0, -6.75, 22.44], [-0.0, -9.75, 24.67], [-5.47, -7.01, 25.22], [-5.46, -12.18, 26.44], [-7.28, -11.28, 27.64], [-5.34, -8.62, 28.2], [-0.53, -2.21, 56.75], [-6.57, -4.24, 55.0], [-5.33, -2.21, 52.93], [-0.44, -2.21, 51.23], [-6.49, -4.24, 49.49], [-1.63, -4.24, 47.43], [-0.4, -2.21, 45.67], [-6.55, -4.24, 42.6], [-5.31, -2.21, 40.85], [-0.45, -2.21, 38.78], [-6.51, -4.24, 37.04], [-1.61, -4.23, 35.33], [-0.3, -2.21, 33.28], [-6.39, -4.25, 31.5], [-0.53, -6.27, 56.75], [-6.57, -8.31, 55.0], [-5.33, -6.27, 52.93], [-0.44, -6.28, 51.23], [-6.49, -8.3, 49.49], [-1.63, -8.3, 47.43], [-0.4, -6.27, 45.67], [-6.55, -8.31, 42.6], [-5.31, -6.28, 40.85], [-0.45, -6.27, 38.78], [-6.51, -8.31, 37.04], [-1.62, -8.31, 35.3], [-0.4, -6.26, 33.27], [-6.45, -8.3, 31.55], [-4.17, -4.24, 56.75], [-2.93, -6.27, 55.0], [-1.69, -4.24, 52.93], [-4.08, -4.24, 51.23], [-2.85, -6.27, 49.49], [-5.27, -6.27, 47.43], [-4.04, -4.24, 45.67], [-2.9, -6.27, 42.6], [-1.67, -4.25, 40.85], [-4.09, -4.24, 38.78], [-2.87, -6.28, 37.04], [-5.26, -6.27, 35.32], [-4.0, -4.26, 33.28], [-2.79, -6.28, 31.47], [-0.53, -10.34, 56.75], [-6.57, -0.18, 55.0], [-5.33, -10.33, 52.93], [-0.44, -10.34, 51.23], [-6.49, -0.18, 49.49], [-1.63, -0.18, 47.43], [-0.4, -10.34, 45.67], [-6.55, -0.18, 42.6], [-5.31, -10.34, 40.85], [-0.45, -10.34, 38.78], [-6.51, -0.18, 37.04], [-1.62, -0.18, 35.34], [-0.38, -10.37, 33.27], [-6.38, -0.18, 31.47], [-4.17, -8.31, 56.75], [-2.93, -10.34, 55.0], [-1.69, -8.3, 52.93], [-4.08, -8.31, 51.23], [-2.85, -10.34, 49.49], [-5.27, -10.34, 47.43], [-4.04, -8.3, 45.67], [-2.9, -10.34, 42.6], [-1.67, -8.31, 40.85], [-4.09, -8.31, 38.78], [-2.87, -10.34, 37.04], [-5.26, -10.34, 35.32], [-3.98, -8.3, 33.27], [-2.78, -10.35, 31.5], [-4.17, -0.18, 56.75], [-2.93, -2.21, 55.0], [-1.69, -0.18, 52.93], [-4.08, -0.18, 51.23], [-2.85, -2.21, 49.49], [-5.27, -2.21, 47.43], [-4.04, -0.18, 45.67], [-2.9, -2.21, 42.6], [-1.67, -0.18, 40.85], [-4.09, -0.18, 38.78], [-2.87, -2.21, 37.04], [-5.24, -2.21, 35.33], [-4.03, -0.17, 33.28], [-2.72, -2.2, 31.56]], "relaxed_positions_A": [[-5.46, -4.43, 7.25], [-3.65, -1.71, 7.75], [-5.47, -0.82, 8.98], [-5.47, -5.97, 10.19], [-3.65, -3.21, 10.81], [-5.46, -0.13, 13.01], [-5.46, -3.47, 13.58], [-3.64, -2.56, 14.81], [-5.46, -1.65, 16.04], [-5.46, -4.98, 16.61], [-3.64, -1.9, 18.85], [-3.64, -5.24, 19.42], [-5.46, -4.33, 20.64], [-3.64, -3.42, 21.87], [-5.46, -0.66, 22.44], [-5.47, -3.68, 24.68], [-3.63, -0.89, 25.25], [-3.65, -6.07, 26.5], [-5.48, -5.2, 27.73], [-3.75, -2.49, 28.14], [-1.82, -4.43, 7.25], [-0.01, -1.71, 7.75], [-1.83, -0.82, 8.98], [-1.83, -5.97, 10.19], [-0.0, -3.21, 10.81], [-1.82, -0.13, 13.01], [-1.82, -3.47, 13.58], [0.0, -2.56, 14.81], [-1.82, -1.65, 16.04], [-1.82, -4.98, 16.61], [0.0, -1.9, 18.85], [0.0, -5.24, 19.42], [-1.82, -4.33, 20.64], [0.0, -3.42, 21.87], [-1.82, -0.66, 22.44], [-1.81, -3.67, 24.68], [-7.27, -0.91, 25.27], [-0.01, -6.09, 26.49], [-1.83, -5.17, 27.72], [-0.09, -2.4, 28.33], [-3.64, -10.52, 7.25], [-1.83, -7.81, 7.75], [-3.65, -6.91, 8.98], [-3.65, -12.07, 10.19], [-1.82, -9.31, 10.81], [-3.64, -6.23, 13.01], [-3.64, -9.56, 13.58], [-1.82, -8.65, 14.81], [-3.64, -7.74, 16.04], [-3.64, -11.08, 16.61], [-1.82, -8.0, 18.85], [-1.82, -11.33, 19.42], [-3.64, -10.42, 20.64], [-1.82, -9.51, 21.87], [-3.64, -6.75, 22.44], [-3.64, -9.77, 24.67], [-1.83, -7.0, 25.28], [-1.81, 0.01, 26.49], [-3.62, -11.29, 27.72], [-1.72, -8.5, 28.34], [-0.0, -10.52, 7.25], [-5.47, -7.81, 7.75], [-0.01, -6.91, 8.98], [-0.01, -12.07, 10.19], [-5.47, -9.31, 10.81], [0.0, -6.23, 13.01], [0.0, -9.56, 13.58], [-5.46, -8.65, 14.81], [0.0, -7.74, 16.04], [0.0, -11.08, 16.61], [-5.46, -8.0, 18.85], [-5.46, -11.33, 19.42], [0.0, -10.42, 20.64], [-5.46, -9.51, 21.87], [0.0, -6.75, 22.44], [-0.01, -9.77, 24.67], [-5.47, -6.99, 25.26], [-5.45, -12.17, 26.49], [-7.28, -11.27, 27.71], [-5.36, -8.59, 28.15], [-0.51, -2.22, 56.72], [-6.55, -4.25, 54.97], [-5.31, -2.21, 52.9], [-0.42, -2.22, 51.2], [-6.48, -4.25, 49.46], [-1.62, -4.25, 47.39], [-0.38, -2.21, 45.64], [-6.53, -4.25, 42.57], [-5.3, -2.22, 40.81], [-0.44, -2.22, 38.75], [-6.49, -4.25, 37.01], [-1.61, -4.24, 35.29], [-0.28, -2.21, 33.22], [-6.39, -4.26, 31.45], [-0.51, -6.28, 56.72], [-6.55, -8.31, 54.97], [-5.31, -6.28, 52.9], [-0.42, -6.28, 51.2], [-6.48, -8.31, 49.46], [-1.62, -8.31, 47.39], [-0.38, -6.28, 45.64], [-6.53, -8.31, 42.57], [-5.3, -6.28, 40.81], [-0.44, -6.28, 38.75], [-6.49, -8.31, 37.01], [-1.61, -8.32, 35.25], [-0.4, -6.26, 33.24], [-6.46, -8.3, 31.53], [-4.16, -4.25, 56.72], [-2.91, -6.28, 54.97], [-1.67, -4.25, 52.9], [-4.07, -4.25, 51.2], [-2.84, -6.28, 49.46], [-5.26, -6.28, 47.39], [-4.02, -4.25, 45.64], [-2.89, -6.28, 42.57], [-1.66, -4.25, 40.81], [-4.08, -4.25, 38.75], [-2.85, -6.28, 37.01], [-5.26, -6.28, 35.28], [-4.0, -4.27, 33.24], [-2.79, -6.27, 31.41], [-0.51, -10.34, 56.72], [-6.55, -0.19, 54.97], [-5.31, -10.34, 52.9], [-0.42, -10.35, 51.2], [-6.48, -0.18, 49.46], [-1.62, -0.18, 47.39], [-0.38, -10.34, 45.64], [-6.53, -0.19, 42.57], [-5.3, -10.35, 40.81], [-0.44, -10.34, 38.75], [-6.49, -0.19, 37.01], [-1.61, -0.19, 35.31], [-0.39, -10.37, 33.23], [-6.39, -0.18, 31.42], [-4.16, -8.31, 56.72], [-2.91, -10.34, 54.97], [-1.67, -8.31, 52.9], [-4.07, -8.31, 51.2], [-2.84, -10.34, 49.46], [-5.26, -10.34, 47.39], [-4.02, -8.31, 45.64], [-2.89, -10.34, 42.57], [-1.66, -8.32, 40.81], [-4.08, -8.31, 38.75], [-2.85, -10.35, 37.01], [-5.26, -10.34, 35.29], [-3.96, -8.3, 33.21], [-2.79, -10.36, 31.45], [-4.16, -0.18, 56.72], [-2.91, -2.22, 54.97], [-1.67, -0.18, 52.9], [-4.07, -0.19, 51.2], [-2.84, -2.22, 49.46], [-5.26, -2.22, 47.39], [-4.02, -0.18, 45.64], [-2.89, -2.22, 42.57], [-1.66, -0.19, 40.81], [-4.08, -0.18, 38.75], [-2.85, -2.22, 37.01], [-5.23, -2.22, 35.28], [-4.03, -0.17, 33.25], [-2.73, -2.2, 31.54]], "largest_force_eV_per_A": 0.019}, "notes_on_the_results": {"warnings": ["Spin–orbit coupling may close or invert GeSb₂Te₄'s gap, so its edges may be out by a few tenths of an eV.", "In r²SCAN's narrower gaps the two crystals' bands overlap, so charge that passes between them may make the offsets too small.", "The comparison with measurements had no search of the whole zone, and took every spin–orbit shift from r²SCAN, so it doesn't test how the edges of GeSb₂Te₄ are found here."]}, "run_times": ["structure search with the learned potential PET-MAD and D3 (164 atoms): 240 s on 16 vCPUs (AMD EPYC).", "r²SCAN+rVV10 potentials and edges of a bulk crystal in our DFT code, 2 runs (5 to 7 atoms): 18 to 21 s each on 16 vCPUs (Intel Xeon).", "HSE06 band edges of a bulk crystal in our DFT code, 2 runs (5 to 7 atoms): 13 to 31 s each on 16 vCPUs (AMD EPYC).", "r²SCAN+rVV10 relaxation of a slab in our DFT code, 3 runs (80 to 164 atoms): 37 to 2,054 s each on 16 vCPUs (AMD EPYC, Intel Xeon).", "r²SCAN+rVV10 single point of a slab in our DFT code, 3 runs (80 to 164 atoms): 41 to 1,062 s each on 16 vCPUs (AMD EPYC, Intel Xeon).", "HSE06 band edges of Rb₂PtS₂, at listed points and over the zone, in our DFT code (5 atoms): 11 s on 16 vCPUs (AMD EPYC).", "HSE06 band edges of GeSb₂Te₄, at listed points and over the zone, in our DFT code (7 atoms): 35 s on 16 vCPUs (Intel Xeon).", "HSE06 band edges of GeSb₂Te₄ over the zone, without and with spin–orbit coupling, each started from r²SCAN, in our DFT code (7 atoms): 131 s on 16 vCPUs (Intel Xeon)."]}